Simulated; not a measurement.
{"material": "P4₂/mnm CrO₂(100) on I4/mmm Ba₂PbO₄(001)", "family": "metals on semiconductors and insulators", "design": {"substrate": "Ba2PbO4", "film": "CrO2", "fit": 1}, "method": "One abrupt interface between two stoichiometric slabs in vacuum, at 0 K, with the film strained to the substrate. Indices are on the axes of each space group's standard setting. Each crystal was relaxed beforehand in r²SCAN+rVV10 in VASP. The learned potential PET-MAD ranked its faces and endings, and with D3 chose the arrangement, and but for magnetic metals and some other magnets set the film's thinning and inner displacements and each slab's far face, which DFT holds as they are. r²SCAN+rVV10 in our DFT code (PAW, 480 eV, dipole correction) relaxed up to 6 Å on each side of the interface, and the same atoms of each slab alone, for up to three pairs of endings. The values are those of the pair with the highest work of separation less the cost of its two cuts, which is the potential's less what the bare slabs gain in DFT. Band edges are those of the unstrained bulk crystals in HSE06, plus any spin–orbit shift from r²SCAN in VASP, lined up by the atoms' potentials in each slab's middle, and followed to the interface along any field there.", "check_against_measurements": {"summary": "The barriers were compared with published measurements on 249 pairs, whatever face was measured and with a pair's two barriers related by its measured gap, and were 0.45 eV off for electrons and 0.53 for holes (root mean square), with the largest misses on wide gaps. Their differences between two substrates under one metal beat predicting none, though for electrons only narrowly without the gaps of over 5 eV, but those between two metals on one substrate didn't: they were 0.44 eV off against 0.38, though 70% of those measured at 0.2 eV or more had the right sign. The works were compared with those of 62 pairs, mostly from liquid drops on ceramics or glass and then raised by 28% (the median by which the solid metals' calculated surface energies exceed their liquids' measured surface tensions), and were 0.76 J/m² too high on average, most of all on nitrides, SiC and diamond, and their differences were worse than predicting none (1.04 against 0.54 J/m²). The dipole is unchecked. Where two metals' barriers were calculated to differ by 0.65 eV or more, the measured difference was typically a third of that, so a ranking of metals is the calculation's, and may not hold in real contacts. The 25 electron barriers that were calculated at 0.6 eV or less, with 1.5 eV or more for holes, were 0.5 eV too low on average. About a fifth of the library was added after this comparison: most of its magnets, ordered alloys and semimetals, every crystal of over 24 atoms, and those with Pr, Nd or a noble gas. Eleven electron barriers with those metals, seven of them Cr's, were then 0.77 eV off, or 0.43 without Cr on BN, which was 2.2 eV too low. Three more were stopped unfinished.", "properties": {"electron barrier": {"bar": "missed, with an error in a change of substrate of 0.63 eV, against a bar of 0.40 and 1.31 for predicting no change", "least_change_taken_as_resolved": "0.65 eV"}, "hole barrier": {"bar": "missed, with an error in a change of substrate of 0.80 eV, against a bar of 0.40 and 1.71 for predicting no change", "least_change_taken_as_resolved": "0.8 eV"}}, "failed": {"a barrier's change between two metals on one substrate": "an error of 0.44 eV, against a bar of 0.40 and 0.38 for predicting no change", "work of separation": "an error in a change of 1.04 J/m², against a bar of 0.45 and 0.54 for predicting no change"}}, "known_limit": "Against measurements of liquid metals on crystals with a gap, this method's works of separation did worse than predicting no change. They are those of ideal, clean faces, and can be many times the measured ones, above all on diamond, SiC and nitrides. Our DFT code often warns that a k-mesh, which is shifted off Γ, lacks the crystal's symmetry. For 107 bulk crystals with that warning, the HSE06 gaps were within 0.1 eV of VASP's. Its effect on the slabs is untested.", "warnings": ["r²SCAN often makes a magnetic metal's moments too large, as it may CrO₂'s.", "Nothing tests how far the two crystals would react in time, or whether this interface could be grown. Other faces, endings or oxygen contents can give very different values."], "substrate": {"formula": "Ba2PbO4", "space_group": "I4/mmm", "lattice_lengths_A": [4.31, 4.31, 13.245], "face": "(001)", "cells_in_the_ending": 1, "outer_planes_before_relaxing": "BaO, PbO₂ at 2.2 Å", "on_the_relaxed_bare_face": "each element's outermost atom lies at a depth of 0.0 Å for O, 0.2 Å for Ba and 2.1 Å for Pb", "hse06_gap_eV": 2.41, "r2scan_rvv10_gap_without_spin_orbit_coupling_eV": 1.74, "spin_orbit_coupling_included": true, "bare_ionisation_energy_eV": 4.88, "bare_electron_affinity_eV": 2.47}, "film": {"formula": "CrO2", "space_group": "P4_2/mnm", "lattice_lengths_A": [4.406, 4.406, 2.914], "face": "(100)", "cells_in_the_ending": 1, "outer_planes_before_relaxing": "O, Cr at 0.9 Å, O at 1.7 Å, O at 2.2 Å", "on_the_relaxed_bare_face": "each element's outermost atom lies at a depth of 0.0 Å for O and 0.9 Å for Cr", "note": "The lattice lengths are the unstrained crystal's, and the bare levels the strained film's.", "bare_work_function_eV": 6.48}, "fit": "3 cells of CrO₂(100) on 2 of Ba₂PbO₄(001), with [010] along [010], in 37.2 Å² and 96 atoms; the film is strained by −1.4% and −2.2% in the plane and +2.0% along its normal", "values": {"electron_barrier_eV": 1.59, "hole_barrier_eV": 0.82, "work_of_separation_J_per_m2": 0.79, "shortest_distance_across_A": 2.64, "interface_dipole_eV": 2.43}, "standard_errors": {}, "definitions": {"electron_barrier_eV": "The substrate's conduction edge less the Fermi level.", "hole_barrier_eV": "The Fermi level less the substrate's valence edge.", "work_of_separation_J_per_m2": "The energy to part the interface into two relaxed slabs, with the film still strained.", "shortest_distance_across_A": "The shortest distance between an atom of the substrate and one of the film.", "interface_dipole_eV": "How far joining raises the film's levels against the substrate's, from where a common vacuum level puts them."}, "search": ["the learned potential PET-MAD, with D3's dispersion, relaxed 32 placings, and has a work of separation of 0.85 J/m² for this one", "Ba₂PbO₄ ends, before relaxing and in one cell of its face, in BaO, PbO₂ at 2.2 Å", "CrO₂ ends, before relaxing and in one cell of its face, in O, Cr at 0.9 Å, O at 1.7 Å, O at 2.2 Å", "the potential has no spin, and was given V in place of Cr", "in the search, magnetic CrO₂ kept its bulk's structure throughout"], "other_endings": [], "bonding": "shortest distance across 2.64 Å (O–Ba, the film's atom first); contacts within 1.17 times their covalent radii and 0.7 Å of both atoms' shortest: O–Ba 8.1 per nm² at 2.64–3.29 Å", "magnetism": ["bulk CrO₂ is ferromagnetic, with 2.3 µB on Cr and 2.0 µB for each formula unit, which came lowest from 7 collinear starts in VASP's r²SCAN before it was relaxed, by 91 meV for each magnetic atom; longer and non-collinear orders weren't tried, and the real crystal's may differ", "in our DFT code's spheres, which differ from VASP's, its magnetic atoms nearest the interface have 1.5 to 1.9 µB on Cr, against 1.6 µB on Cr at the bare face; inside the slab they have 1.8 µB on Cr", "with spins started as in the bulk, the joined cell has 36.0 µB, and its parts 36.0"], "moments_of_the_structures_atoms_bohr_magnetons": [-0.0, 0.0, -0.0, -0.0, -0.0, 0.0, -0.0, -0.0, -0.0, -0.0, -0.0, -0.0, -0.0, -0.0, -0.04, 0.0, -0.01, -0.04, -0.02, 0.0, -0.14, -0.0, 0.0, -0.0, -0.0, -0.0, 0.0, -0.0, -0.0, -0.0, -0.0, -0.0, -0.0, -0.0, -0.0, -0.04, 0.0, -0.0, -0.03, -0.02, 0.0, -0.19, -0.25, 1.9, -0.09, -0.1, 1.84, -0.11, -0.1, 1.84, -0.1, -0.09, 1.83, -0.11, -0.08, 1.9, -0.08, -0.05, 1.5, -0.1, -0.25, 1.9, -0.09, -0.1, 1.84, -0.11, -0.1, 1.84, -0.1, -0.09, 1.83, -0.11, -0.08, 1.9, -0.1, -0.05, 1.89, -0.1, -0.25, 1.9, -0.09, -0.1, 1.84, -0.11, -0.1, 1.84, -0.1, -0.09, 1.83, -0.11, -0.08, 1.93, -0.08, -0.07, 1.5, -0.12], "structure": {"cell_A": [[4.31, 0.0, 0.0], [0.0, 8.621, 0.0], [0.0, 0.0, 46.08]], "symbols": "O Ba Pb O O Ba O O Ba Pb O O Ba O O Ba Pb O O Ba O O Ba Pb O O Ba O O Ba Pb O O Ba O O Ba Pb O O Ba O O Cr O O Cr O O Cr O O Cr O O Cr O O Cr O O Cr O O Cr O O Cr O O Cr O O Cr O O Cr O O Cr O O Cr O O Cr O O Cr O O Cr O O Cr O", "substrate_atoms": 42, "positions_from_the_learned_potential_A": [[4.3, 0.0, 6.65], [2.15, 2.15, 6.87], [4.31, 4.31, 8.78], [2.15, 4.31, 8.77], [4.3, 2.16, 8.77], [2.15, 2.15, 10.7], [4.31, 4.32, 10.94], [2.16, 2.16, 13.24], [4.31, 4.31, 13.48], [2.16, 2.16, 15.4], [4.31, 2.16, 15.4], [2.16, 4.31, 15.4], [0.0, 0.0, 17.31], [2.16, 2.16, 17.56], [0.01, 8.61, 19.84], [2.15, 2.17, 20.1], [0.0, 0.0, 21.99], [2.17, 8.62, 21.97], [4.3, 2.16, 21.98], [2.09, 2.13, 23.93], [0.09, 4.3, 24.15], [4.3, 4.31, 6.65], [2.15, 6.46, 6.87], [4.31, 0.0, 8.78], [2.15, 8.62, 8.77], [4.3, 6.47, 8.77], [2.15, 6.46, 10.7], [4.31, 0.01, 10.94], [2.16, 6.47, 13.24], [4.31, 8.62, 13.48], [2.16, 6.47, 15.4], [4.31, 6.47, 15.4], [2.16, 8.62, 15.4], [0.0, 4.31, 17.31], [2.16, 6.47, 17.56], [0.01, 4.33, 19.86], [2.16, 6.45, 20.1], [4.31, 4.31, 22.03], [2.16, 4.31, 21.99], [4.3, 6.47, 22.02], [2.07, 6.49, 23.92], [0.1, 0.02, 24.11], [0.52, 1.46, 39.43], [1.37, 2.89, 38.54], [2.22, 1.46, 37.65], [0.07, 2.89, 37.18], [3.52, 1.46, 36.29], [2.67, 2.89, 35.41], [0.52, 1.46, 34.93], [1.37, 2.89, 34.05], [2.22, 1.46, 33.16], [0.07, 2.89, 32.69], [3.52, 1.46, 31.8], [2.67, 2.89, 30.91], [0.52, 1.46, 30.44], [1.37, 2.89, 29.55], [2.22, 1.46, 28.67], [0.07, 2.89, 28.19], [3.52, 1.46, 27.31], [2.67, 2.89, 26.42], [0.52, 4.33, 39.43], [1.37, 5.77, 38.54], [2.22, 4.33, 37.65], [0.07, 5.77, 37.18], [3.52, 4.33, 36.29], [2.67, 5.77, 35.41], [0.52, 4.33, 34.93], [1.37, 5.77, 34.05], [2.22, 4.33, 33.16], [0.07, 5.77, 32.69], [3.52, 4.33, 31.8], [2.67, 5.77, 30.91], [0.52, 4.33, 30.44], [1.37, 5.77, 29.55], [2.22, 4.33, 28.67], [0.07, 5.77, 28.19], [3.52, 4.33, 27.31], [2.67, 5.77, 26.42], [0.52, 7.21, 39.43], [1.37, 0.02, 38.54], [2.22, 7.21, 37.65], [0.07, 0.02, 37.18], [3.52, 7.21, 36.29], [2.67, 0.02, 35.41], [0.52, 7.21, 34.93], [1.37, 0.02, 34.05], [2.22, 7.21, 33.16], [0.07, 0.02, 32.69], [3.52, 7.21, 31.8], [2.67, 0.02, 30.91], [0.52, 7.21, 30.44], [1.37, 0.02, 29.55], [2.22, 7.21, 28.67], [0.07, 0.02, 28.19], [3.52, 7.21, 27.31], [2.67, 0.02, 26.42]], "relaxed_positions_A": [[4.3, 0.0, 6.65], [2.15, 2.15, 6.87], [4.31, 4.31, 8.78], [2.15, 4.31, 8.77], [4.3, 2.16, 8.77], [2.15, 2.15, 10.7], [4.31, 4.32, 10.94], [2.16, 2.16, 13.24], [4.31, 4.31, 13.48], [2.16, 2.16, 15.4], [4.31, 2.16, 15.4], [2.16, 4.31, 15.4], [0.0, 0.0, 17.31], [2.16, 2.16, 17.56], [-0.01, 8.61, 19.85], [2.15, 2.17, 20.11], [-0.0, 0.0, 21.98], [2.15, 8.62, 21.99], [4.28, 2.15, 21.99], [2.09, 2.12, 23.99], [0.12, 4.3, 24.15], [4.3, 4.31, 6.65], [2.15, 6.46, 6.87], [4.31, 0.0, 8.78], [2.15, 8.62, 8.77], [4.3, 6.47, 8.77], [2.15, 6.46, 10.7], [4.31, 0.01, 10.94], [2.16, 6.47, 13.24], [4.31, 8.62, 13.48], [2.16, 6.47, 15.4], [4.31, 6.47, 15.4], [2.16, 8.62, 15.4], [0.0, 4.31, 17.31], [2.16, 6.47, 17.56], [-0.0, 4.32, 19.87], [2.15, 6.44, 20.11], [4.31, 4.31, 22.04], [2.16, 4.31, 22.01], [4.28, 6.47, 22.02], [2.08, 6.5, 23.99], [0.12, 0.01, 24.09], [0.5, 1.46, 39.43], [1.36, 2.89, 38.54], [2.21, 1.46, 37.66], [0.05, 2.89, 37.18], [3.51, 1.46, 36.3], [2.66, 2.89, 35.41], [0.5, 1.46, 34.94], [1.36, 2.89, 34.05], [2.21, 1.46, 33.16], [0.05, 2.89, 32.69], [3.49, 1.46, 31.83], [2.61, 2.9, 30.97], [0.44, 1.47, 30.38], [1.36, 2.9, 29.57], [2.32, 1.45, 28.76], [0.22, 2.87, 28.06], [3.42, 1.43, 27.42], [2.83, 2.82, 26.43], [0.5, 4.33, 39.43], [1.36, 5.77, 38.54], [2.21, 4.33, 37.66], [0.05, 5.77, 37.18], [3.51, 4.33, 36.3], [2.66, 5.77, 35.41], [0.5, 4.33, 34.94], [1.36, 5.77, 34.05], [2.21, 4.33, 33.16], [0.05, 5.77, 32.69], [3.49, 4.33, 31.82], [2.61, 5.76, 30.97], [0.45, 4.33, 30.38], [1.36, 5.76, 29.57], [2.31, 4.33, 28.7], [0.22, 5.79, 28.06], [3.49, 4.33, 27.34], [2.84, 5.84, 26.43], [0.5, 7.2, 39.43], [1.36, 0.02, 38.54], [2.21, 7.2, 37.66], [0.05, 0.02, 37.18], [3.51, 7.2, 36.3], [2.66, 0.02, 35.41], [0.5, 7.2, 34.94], [1.36, 0.02, 34.05], [2.21, 7.2, 33.16], [0.05, 0.02, 32.69], [3.49, 7.2, 31.83], [2.61, 0.02, 30.97], [0.44, 7.19, 30.38], [1.34, 0.02, 29.61], [2.32, 7.21, 28.75], [0.25, 0.02, 28.02], [3.42, 7.23, 27.42], [2.77, 0.02, 26.43]], "largest_force_eV_per_A": 0.071}, "run_times": ["structure search with the learned potential PET-MAD and D3 (96 atoms): 125 s on 16 vCPUs (AMD EPYC).", "r²SCAN+rVV10 potentials and edges of a bulk crystal in our DFT code (7 atoms): 9 s on 16 vCPUs (Intel Xeon).", "HSE06 band edges of a bulk crystal in our DFT code (7 atoms): 12 s on 16 vCPUs (Intel Xeon).", "r²SCAN+rVV10 relaxation of a slab in our DFT code, 3 runs (42 to 96 atoms): 42 to 1,111 s each on 16 vCPUs (AMD EPYC, Intel Xeon).", "r²SCAN+rVV10 single point of a slab in our DFT code (96 atoms): 201 s on 60 vCPUs (AMD EPYC).", "r²SCAN+rVV10 single point of a slab in our DFT code, 2 runs (42 to 54 atoms): 34 to 76 s each on 16 vCPUs (AMD EPYC)."]}